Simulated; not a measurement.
{"formula": "LaY3B24", "space_group": "P4/mmm", "property": "plasma frequency and Fermi velocity", "method": {"name": "r²SCAN", "program": "The DFT code and BoltzTraP2 26.3.1", "known_error": "In our tests on 28 metals, its plasma frequencies missed the measured ones by 13% in the median and were mostly too high, most of all in the magnets Fe and FeSn, at 1.7 and 2.6 times the measured."}, "notes": ["BoltzTraP2 interpolated the bands from 1248 irreducible k-points. The sums over the Fermi surface are at 300 K, without spin–orbit coupling. The plasma frequency is Drude's, unscreened. All electrons are taken to have one mean free path λ, which isn't calculated. Correlations that make electrons heavier are left out."], "structure": {"cell": {"a": 4.106, "c": 16.426}, "sites": [["La", "1a", 0, 0, 0], ["Y", "1b", 0, 0, 0.5], ["Y", "2g", 0, 0, 0.2469], ["B", "2h", 0.5, 0.5, 0.0507], ["B", "2h", 0.5, 0.5, 0.2017], ["B", "2h", 0.5, 0.5, 0.3008], ["B", "2h", 0.5, 0.5, 0.4504], ["B", "8t", 0.1991, 0.5, 0.3756], ["B", "8t", 0.1992, 0.5, 0.1269]], "relaxed_in": "r²SCAN", "starting_structure": "a guess, made by putting other elements into another crystal's structure, and relaxing or resizing it with learned potentials"}, "values": {"plasma_frequency_eV": 5.43, "rms_fermi_velocity_1e5_m_per_s": 9.87, "resistivity_times_mean_free_path_1e-16_ohm_m2": 16.8, "lowest_plasma_frequency_eV": 5.09, "highest_plasma_frequency_eV": 5.6, "resistivity_times_mean_free_path_along_best_axis_1e-16_ohm_m2": 15.9, "resistivity_times_mean_free_path_along_worst_axis_1e-16_ohm_m2": 19.1}, "ground_state": {"method": "r²SCAN", "program": "dft", "energy_above_hull_meV_per_atom": 10, "magnetic_order": "none"}, "notes_on_the_results": {"notes": ["The plasma frequency is 5.60 eV in the ab plane and 5.09 along c, with a root mean square of 5.43. On their own k-mesh, these sums have 0.11 states per eV and atom at the Fermi level.", "The resistivity times λ is 15.9 × 10⁻¹⁶ Ω m² in the ab plane and 19.1 along c, with a harmonic mean of 16.8."]}, "run_times": {"this_property": ["r²SCAN single point with band energies, 9 runs (28 atoms, 196 k-points): from 13 s (bands at 40 k-points) to 46 s (bands at 1,248 k-points) on 16 vCPUs, summing to 3.5 min.", "BoltzTraP2, band interpolation and Boltzmann transport, 5 runs (28 atoms, 6 bands): from 7 s (90 irreducible k-points) to 17 s (1,248 irreducible k-points) on 4 vCPUs (Intel Xeon), summing to 48 s.", "Together these used 59 vCPU-minutes."]}}